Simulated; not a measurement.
{"material": "F-43m GaSb(110) on Cmcm CaPtO₃(110)", "family": "junctions of semiconductors and insulators", "design": {"substrate": "CaPtO3", "film": "GaSb", "fit": 1}, "method": "One abrupt interface between two stoichiometric slabs in vacuum, at 0 K, with the film strained to the substrate. Indices are on the axes of each space group's standard setting. Each crystal was relaxed beforehand in r²SCAN+rVV10 in VASP. The learned potential PET-MAD ranked its faces and endings, and with D3 chose the arrangement, and but for magnetic metals and some other magnets set the film's thinning and inner displacements and each slab's far face, which DFT holds as they are. r²SCAN+rVV10 in our DFT code (PAW, 480 eV, dipole correction) relaxed up to 6 Å on each side of the interface, and the same atoms of each slab alone, for up to three pairs of endings. The values are those of the pair with the highest work of separation less the cost of its two cuts, which is the potential's less what the bare slabs gain in DFT. Band edges are those of the unstrained bulk crystals in HSE06, plus any spin–orbit shift from r²SCAN in VASP, lined up by the atoms' potentials in each slab's middle, and followed to the interface along any field there.", "check_against_measurements": {"summary": "The valence offsets were compared with published measurements on 103 pairs, whatever face was measured, and the conduction offsets on 40, many of them derived from measured gaps. They were 0.91 and 0.93 eV off (root mean square). Half of the valence offsets were within 0.38 eV, but 19 missed by over 1 eV, and the worst by 3.9 eV. Sorted afterwards, those with a face that is said to be made neutral by a partly filled plane, or with a warning of a field, did no better than predicting no change, and those with a gap of over 6 eV were about 1.2 eV off. The work and the dipole are unchecked. About a fifth of the library was added after this comparison: most of its magnets, ordered alloys and semimetals, every crystal of over 24 atoms, and those with Pr, Nd or a noble gas.", "properties": {"valence offset": {"bar": "missed, with a mean error in a change of 0.92 eV, against a bar of 0.35 and 1.76 for predicting no change", "least_change_taken_as_resolved": "0.95 eV"}, "conduction offset": {"bar": "missed, with a mean error in a change of 0.70 eV, against a bar of 0.35 and 1.42 for predicting no change", "least_change_taken_as_resolved": "0.95 eV"}}}, "known_limit": "Our DFT code often warns that a k-mesh, which is shifted off Γ, lacks the crystal's symmetry. For 107 bulk crystals with that warning, the HSE06 gaps were within 0.1 eV of VASP's. Its effect on the slabs is untested.", "warnings": ["Nothing tests how far the two crystals would react in time, or whether this interface could be grown. Other faces, endings or oxygen contents can give very different values."], "caution": "Some of these results are doubtful; see the notes after them.", "substrate": {"formula": "CaPtO3", "space_group": "Cmcm", "lattice_lengths_A": [3.142, 9.849, 7.357], "face": "(110)", "cells_in_the_ending": 1, "outer_planes_before_relaxing": "O₂, Ca at 0.4 Å, Pt₂O at 1.0 Å, O at 1.4 Å", "on_the_relaxed_bare_face": "each element's outermost atom lies at a depth of 0.0 Å for O, 0.4 Å for Ca and 1.1 Å for Pt", "hse06_gap_eV": 3.11, "r2scan_rvv10_gap_without_spin_orbit_coupling_eV": 1.64, "spin_orbit_coupling_included": true, "bare_ionisation_energy_eV": 6.28, "bare_electron_affinity_eV": 3.17}, "film": {"formula": "GaSb", "space_group": "F-43m", "lattice_lengths_A": [6.11, 6.11, 6.11], "face": "(110)", "cells_in_the_ending": 1, "outer_planes_before_relaxing": "GaSb, GaSb at 2.2 Å", "on_the_relaxed_bare_face": "each element's outermost atom lies at a depth of 0.0 Å for Sb and 0.8 Å for Ga", "note": "The lattice lengths are the unstrained crystal's, and the bare levels the strained film's.", "hse06_gap_eV": 0.61, "r2scan_rvv10_gap_without_spin_orbit_coupling_eV": 0.49, "spin_orbit_coupling_included": true, "bare_ionisation_energy_eV": 4.51, "bare_electron_affinity_eV": 3.89}, "fit": "3 cells of GaSb(110) on 2 of CaPtO₃(110), with [1-1-2] along [001], in 76.1 Å² and 226 atoms; the film is strained by −1.7% and −2.3% in the plane and +1.4% along its normal", "values": {"valence_offset_eV": 0.99, "conduction_offset_eV": -1.51, "work_of_separation_J_per_m2": 1.97, "shortest_distance_across_A": 1.85, "interface_dipole_eV": -0.79, "alignment": "straddling (type I), with the lower conduction edge in GaSb and the higher valence edge in GaSb"}, "standard_errors": {}, "definitions": {"valence_offset_eV": "The film's valence edge less the substrate's.", "conduction_offset_eV": "The film's conduction edge less the substrate's.", "work_of_separation_J_per_m2": "The energy to part the interface into two relaxed slabs, with the film still strained.", "shortest_distance_across_A": "The shortest distance between an atom of the substrate and one of the film.", "interface_dipole_eV": "How far joining raises the film's levels against the substrate's, from where a common vacuum level puts them."}, "search": ["the learned potential PET-MAD, with D3's dispersion, relaxed 48 placings of 2 pairs of endings, and has a work of separation of 1.94 J/m² for this one", "CaPtO₃ ends, before relaxing and in one cell of its face, in O₂, Ca at 0.4 Å, Pt₂O at 1.0 Å, O at 1.4 Å", "GaSb ends, before relaxing and in one cell of its face, in GaSb, GaSb at 2.2 Å"], "other_endings": ["in the same DFT with CaPtO₃ ending in O, O at 0.8 Å, Ca at 1.1 Å, Pt₂O at 1.8 Å (the cut goes through a plane of O₂, and leaves it partly filled, with O), which ranks 0.36 J/m² behind: valence offset +1.21 eV, conduction offset −1.28 eV, dipole −1.04 eV and work of separation 1.78 J/m², with a bare ionisation energy of 6.75 eV for CaPtO₃ and Ga–O nearest across (its joined cell's furthest atom, of O, moved 1.14 Å; less sure, for a field in a slab, next to no gap in the joined cell and states deep in a bare slab's gap)"], "bonding": "shortest distance across 1.85 Å (Ga–O, the film's atom first); contacts within 1.17 times their covalent radii and 0.7 Å of both atoms' shortest: Ga–O 7.9 per nm² at 1.85–1.99 Å, Sb–O 1.3 per nm² at 1.99 Å, Ga–Pt 1.3 per nm² at 2.44 Å, Sb–Pt 2.6 per nm² at 2.75–2.87 Å, Sb–Ca 2.6 per nm² at 3.24–3.27 Å", "structure": {"cell_A": [[0.0, 7.357, 0.0], [-10.338, 0.0, 0.0], [0.0, 0.0, 60.48]], "symbols": "O O Ca O Pt Pt O Ca O O O O Ca O Pt Pt O Ca O O O O Ca O Pt Pt O Ca O O O O Ca O Pt Pt O Ca O O O O Ca O Pt Pt O Ca O O O O Ca O Pt Pt O Ca O O O O Ca O Pt Pt O Ca O O O O Ca O Pt Pt O Ca O O O O Ca O Pt Pt O Ca O O O O Ca O Pt Pt O Ca O O O O Ca O Pt Pt O Ca O O O O Ca O Pt Pt O Ca O O O O Ca O Pt Pt O Ca O O O O Ca O Pt Pt O Ca O O O O Ca O Pt Pt O Ca O O O O Ca O Pt Pt O Ca O O Ga Sb Ga Sb Ga Sb Ga Sb Ga Sb Ga Sb Ga Sb Ga Sb Ga Sb Ga Sb Ga Sb Ga Sb Ga Sb Ga Sb Ga Sb Ga Sb Ga Sb Ga Sb Ga Sb Ga Sb Ga Sb Ga Sb Ga Sb Ga Sb Ga Sb Ga Sb Ga Sb Ga Sb Ga Sb Ga Sb Ga Sb Ga Sb Ga Sb", "substrate_atoms": 160, "positions_from_the_learned_potential_A": [[-1.87, 7.21, 6.79], [-1.87, 3.85, 6.79], [-0.74, 1.85, 7.22], [-3.98, 5.52, 7.51], [-3.35, 3.72, 7.97], [-3.35, 7.33, 7.97], [-2.69, 1.85, 8.27], [-0.92, 5.53, 8.24], [-0.05, 0.32, 9.01], [-0.05, 3.36, 9.01], [-2.92, 7.06, 9.89], [-2.92, 3.98, 9.89], [-1.7, 1.84, 10.25], [-0.19, 5.52, 10.57], [-4.61, 3.68, 10.93], [-4.61, 7.36, 10.93], [-3.84, 1.84, 11.2], [-2.2, 5.52, 11.62], [-1.13, 0.35, 12.04], [-1.13, 3.33, 12.04], [-3.88, 7.01, 12.82], [-3.88, 4.03, 12.82], [-2.73, 1.84, 13.18], [-1.17, 5.52, 13.68], [-0.39, 3.68, 13.93], [-0.39, 0.0, 13.93], [-4.78, 1.84, 14.17], [-3.23, 5.52, 14.67], [-2.08, 0.35, 15.04], [-2.08, 3.33, 15.04], [-4.83, 7.01, 15.81], [-4.83, 4.03, 15.81], [-3.68, 1.84, 16.17], [-2.13, 5.52, 16.67], [-1.35, 3.68, 16.92], [-1.35, 0.0, 16.92], [-0.57, 1.84, 17.17], [-4.18, 5.52, 17.66], [-3.04, 0.35, 18.03], [-3.04, 3.33, 18.03], [-0.62, 7.01, 18.8], [-0.62, 4.03, 18.8], [-4.64, 1.84, 19.17], [-3.08, 5.52, 19.66], [-2.3, 3.68, 19.91], [-2.3, 0.0, 19.91], [-1.52, 1.84, 20.16], [-5.14, 5.52, 20.66], [-3.99, 0.35, 21.02], [-3.99, 3.33, 21.02], [-1.57, 7.01, 21.8], [-1.57, 4.03, 21.8], [-0.42, 1.84, 22.16], [-4.04, 5.52, 22.66], [-3.26, 3.68, 22.91], [-3.26, 0.0, 22.91], [-2.48, 1.84, 23.15], [-0.92, 5.52, 23.65], [-4.95, 0.35, 24.02], [-4.95, 3.33, 24.02], [-2.55, 7.01, 24.76], [-2.52, 4.02, 24.78], [-1.39, 1.84, 25.11], [-4.97, 5.52, 25.63], [-4.23, 3.68, 25.9], [-4.21, 0.0, 25.9], [-3.45, 1.84, 26.14], [-1.85, 5.52, 26.59], [-0.85, 0.33, 26.71], [-0.73, 3.29, 27.01], [-3.45, 7.0, 27.81], [-3.46, 4.04, 27.78], [-2.19, 1.67, 28.04], [-0.71, 5.48, 28.61], [-5.06, 3.74, 28.96], [-5.08, 0.01, 28.97], [-4.28, 1.86, 28.99], [-2.71, 5.58, 29.62], [-1.48, 0.18, 30.23], [-1.83, 3.02, 30.16], [-7.04, 7.21, 6.79], [-7.04, 3.85, 6.79], [-5.91, 1.85, 7.22], [-9.15, 5.52, 7.51], [-8.52, 3.72, 7.97], [-8.52, 7.33, 7.97], [-7.86, 1.85, 8.27], [-6.09, 5.53, 8.24], [-5.22, 0.32, 9.01], [-5.22, 3.36, 9.01], [-8.09, 7.06, 9.89], [-8.09, 3.98, 9.89], [-6.87, 1.84, 10.25], [-5.36, 5.52, 10.57], [-9.78, 3.68, 10.93], [-9.78, 7.36, 10.93], [-9.01, 1.84, 11.2], [-7.37, 5.52, 11.62], [-6.3, 0.35, 12.04], [-6.3, 3.33, 12.04], [-9.04, 7.01, 12.82], [-9.04, 4.03, 12.82], [-7.9, 1.84, 13.18], [-6.34, 5.52, 13.68], [-5.56, 3.68, 13.93], [-5.56, 0.0, 13.93], [-9.95, 1.84, 14.17], [-8.4, 5.52, 14.67], [-7.25, 0.35, 15.04], [-7.25, 3.33, 15.04], [-10.0, 7.01, 15.81], [-10.0, 4.03, 15.81], [-8.85, 1.84, 16.17], [-7.3, 5.52, 16.67], [-6.52, 3.68, 16.92], [-6.52, 0.0, 16.92], [-5.74, 1.84, 17.17], [-9.35, 5.52, 17.66], [-8.21, 0.35, 18.03], [-8.21, 3.33, 18.03], [-5.78, 7.01, 18.8], [-5.78, 4.03, 18.8], [-9.81, 1.84, 19.17], [-8.25, 5.52, 19.66], [-7.47, 3.68, 19.91], [-7.47, 0.0, 19.91], [-6.69, 1.84, 20.16], [-10.31, 5.52, 20.66], [-9.16, 0.35, 21.02], [-9.16, 3.33, 21.02], [-6.74, 7.01, 21.8], [-6.74, 4.03, 21.8], [-5.59, 1.84, 22.16], [-9.21, 5.52, 22.66], [-8.43, 3.68, 22.91], [-8.43, 0.0, 22.91], [-7.65, 1.84, 23.15], [-6.09, 5.52, 23.65], [-10.12, 0.35, 24.02], [-10.12, 3.33, 24.02], [-7.67, 7.01, 24.78], [-7.72, 4.01, 24.79], [-6.59, 1.85, 25.2], [-10.14, 5.5, 25.61], [-9.39, 3.66, 25.92], [-9.4, 7.34, 25.89], [-8.65, 1.82, 26.23], [-7.0, 5.52, 26.61], [-5.89, 0.31, 27.02], [-5.97, 3.37, 26.9], [-8.65, 6.99, 27.76], [-8.71, 4.0, 27.85], [-7.63, 1.83, 28.3], [-5.84, 5.54, 28.73], [-0.01, 3.69, 29.02], [-10.19, 7.21, 29.06], [-9.66, 1.78, 29.67], [-7.92, 5.6, 29.52], [-6.88, 0.27, 29.96], [-6.86, 3.47, 29.96], [-6.13, 0.58, 52.89], [-3.66, 0.4, 53.69], [-2.97, 1.4, 51.31], [-3.8, 3.89, 51.16], [-2.95, 5.11, 48.99], [-3.78, 0.24, 49.04], [-2.96, 1.42, 46.83], [-0.35, 1.44, 46.83], [-2.96, 5.1, 44.64], [-3.8, 0.22, 44.64], [-2.96, 1.42, 42.45], [-0.35, 1.44, 42.45], [-2.96, 5.1, 40.26], [-3.8, 0.22, 40.26], [-2.96, 1.42, 38.07], [-0.35, 1.44, 38.07], [-2.96, 5.04, 35.83], [-3.83, 0.16, 35.97], [-3.07, 1.52, 33.91], [-0.49, 1.19, 33.62], [-3.69, 2.66, 30.68], [-4.03, 0.25, 31.72], [-9.58, 3.03, 52.89], [-7.11, 2.86, 53.69], [-6.42, 3.85, 51.31], [-7.24, 6.34, 51.16], [-6.39, 0.21, 48.99], [-7.22, 2.69, 49.04], [-6.41, 3.87, 46.83], [-3.8, 3.9, 46.83], [-6.41, 0.2, 44.64], [-7.24, 2.67, 44.64], [-6.41, 3.87, 42.45], [-3.8, 3.9, 42.45], [-6.41, 0.2, 40.26], [-7.24, 2.67, 40.26], [-6.41, 3.87, 38.07], [-3.8, 3.9, 38.07], [-6.42, 0.32, 35.97], [-7.21, 2.79, 35.82], [-6.1, 4.18, 33.81], [-3.54, 4.07, 33.44], [-6.58, 0.56, 31.76], [-7.37, 3.05, 31.84], [-2.69, 5.48, 52.89], [-0.21, 5.31, 53.69], [-9.87, 6.3, 51.31], [-0.35, 1.44, 51.16], [-9.84, 2.66, 48.99], [-0.33, 5.14, 49.04], [-9.85, 6.33, 46.83], [-7.24, 6.35, 46.83], [-9.85, 2.65, 44.64], [-0.35, 5.12, 44.64], [-9.85, 6.33, 42.45], [-7.24, 6.35, 42.45], [-9.85, 2.65, 40.26], [-0.35, 5.12, 40.26], [-9.85, 6.33, 38.07], [-7.24, 6.35, 38.07], [-9.83, 2.56, 35.79], [-0.36, 5.03, 35.91], [-9.88, 6.12, 33.67], [-7.31, 6.49, 33.83], [-0.71, 1.68, 31.03], [-9.89, 4.27, 31.67]], "relaxed_positions_A": [[-1.87, 7.21, 6.79], [-1.87, 3.85, 6.79], [-0.74, 1.85, 7.22], [-3.98, 5.52, 7.51], [-3.35, 3.72, 7.97], [-3.35, 7.33, 7.97], [-2.69, 1.85, 8.27], [-0.92, 5.53, 8.24], [-0.05, 0.32, 9.01], [-0.05, 3.36, 9.01], [-2.92, 7.06, 9.89], [-2.92, 3.98, 9.89], [-1.7, 1.84, 10.25], [-0.19, 5.52, 10.57], [-4.61, 3.68, 10.93], [-4.61, 7.36, 10.93], [-3.84, 1.84, 11.2], [-2.2, 5.52, 11.62], [-1.13, 0.35, 12.04], [-1.13, 3.33, 12.04], [-3.88, 7.01, 12.82], [-3.88, 4.03, 12.82], [-2.73, 1.84, 13.18], [-1.17, 5.52, 13.68], [-0.39, 3.68, 13.93], [-0.39, 0.0, 13.93], [-4.78, 1.84, 14.17], [-3.23, 5.52, 14.67], [-2.08, 0.35, 15.04], [-2.08, 3.33, 15.04], [-4.83, 7.01, 15.81], [-4.83, 4.03, 15.81], [-3.68, 1.84, 16.17], [-2.13, 5.52, 16.67], [-1.35, 3.68, 16.92], [-1.35, 0.0, 16.92], [-0.57, 1.84, 17.17], [-4.18, 5.52, 17.66], [-3.04, 0.35, 18.03], [-3.04, 3.33, 18.03], [-0.62, 7.01, 18.8], [-0.62, 4.03, 18.8], [-4.64, 1.84, 19.17], [-3.08, 5.52, 19.66], [-2.3, 3.68, 19.91], [-2.3, 0.0, 19.91], [-1.52, 1.84, 20.16], [-5.14, 5.52, 20.66], [-3.99, 0.35, 21.02], [-3.99, 3.33, 21.02], [-1.57, 7.01, 21.8], [-1.57, 4.03, 21.8], [-0.42, 1.84, 22.16], [-4.04, 5.52, 22.66], [-3.26, 3.68, 22.91], [-3.26, 0.0, 22.91], [-2.48, 1.84, 23.15], [-0.92, 5.52, 23.65], [-4.95, 0.35, 24.02], [-4.95, 3.33, 24.02], [-2.56, 7.01, 24.76], [-2.53, 4.04, 24.78], [-1.39, 1.85, 25.11], [-4.98, 5.53, 25.63], [-4.23, 3.68, 25.89], [-4.21, 0.01, 25.9], [-3.44, 1.85, 26.14], [-1.85, 5.54, 26.57], [-0.83, 0.35, 26.73], [-0.72, 3.29, 27.0], [-3.43, 7.0, 27.8], [-3.45, 4.06, 27.76], [-2.19, 1.68, 28.04], [-0.71, 5.5, 28.57], [-5.05, 3.75, 28.93], [-5.06, 0.02, 28.96], [-4.27, 1.88, 29.02], [-2.69, 5.59, 29.57], [-1.51, 0.22, 30.18], [-1.79, 3.05, 30.08], [-7.04, 7.21, 6.79], [-7.04, 3.85, 6.79], [-5.91, 1.85, 7.22], [-9.15, 5.52, 7.51], [-8.52, 3.72, 7.97], [-8.52, 7.33, 7.97], [-7.86, 1.85, 8.27], [-6.09, 5.53, 8.24], [-5.22, 0.32, 9.01], [-5.22, 3.36, 9.01], [-8.09, 7.06, 9.89], [-8.09, 3.98, 9.89], [-6.87, 1.84, 10.25], [-5.36, 5.52, 10.57], [-9.78, 3.68, 10.93], [-9.78, 7.36, 10.93], [-9.01, 1.84, 11.2], [-7.37, 5.52, 11.62], [-6.3, 0.35, 12.04], [-6.3, 3.33, 12.04], [-9.04, 7.01, 12.82], [-9.04, 4.03, 12.82], [-7.9, 1.84, 13.18], [-6.34, 5.52, 13.68], [-5.56, 3.68, 13.93], [-5.56, 0.0, 13.93], [-9.95, 1.84, 14.17], [-8.4, 5.52, 14.67], [-7.25, 0.35, 15.04], [-7.25, 3.33, 15.04], [-10.0, 7.01, 15.81], [-10.0, 4.03, 15.81], [-8.85, 1.84, 16.17], [-7.3, 5.52, 16.67], [-6.52, 3.68, 16.92], [-6.52, 0.0, 16.92], [-5.74, 1.84, 17.17], [-9.35, 5.52, 17.66], [-8.21, 0.35, 18.03], [-8.21, 3.33, 18.03], [-5.78, 7.01, 18.8], [-5.78, 4.03, 18.8], [-9.81, 1.84, 19.17], [-8.25, 5.52, 19.66], [-7.47, 3.68, 19.91], [-7.47, 0.0, 19.91], [-6.69, 1.84, 20.16], [-10.31, 5.52, 20.66], [-9.16, 0.35, 21.02], [-9.16, 3.33, 21.02], [-6.74, 7.01, 21.8], [-6.74, 4.03, 21.8], [-5.59, 1.84, 22.16], [-9.21, 5.52, 22.66], [-8.43, 3.68, 22.91], [-8.43, 0.0, 22.91], [-7.65, 1.84, 23.15], [-6.09, 5.52, 23.65], [-10.12, 0.35, 24.02], [-10.12, 3.33, 24.02], [-7.67, 7.0, 24.78], [-7.72, 4.02, 24.78], [-6.59, 1.85, 25.18], [-10.15, 5.5, 25.61], [-9.39, 3.67, 25.91], [-9.39, 7.35, 25.88], [-8.64, 1.83, 26.22], [-7.01, 5.52, 26.6], [-5.87, 0.33, 27.04], [-5.98, 3.36, 26.9], [-8.63, 7.0, 27.75], [-8.7, 4.02, 27.84], [-7.62, 1.83, 28.27], [-5.82, 5.56, 28.69], [-0.0, 3.7, 28.98], [-10.2, 7.24, 29.03], [-9.66, 1.79, 29.64], [-7.92, 5.61, 29.48], [-6.86, 0.28, 29.92], [-6.86, 3.47, 29.94], [-6.1, 0.5, 52.86], [-3.63, 0.33, 53.66], [-2.94, 1.32, 51.28], [-3.77, 3.81, 51.13], [-2.92, 5.04, 48.97], [-3.75, 0.16, 49.01], [-2.93, 1.35, 46.8], [-0.32, 1.37, 46.8], [-2.93, 5.02, 44.61], [-3.77, 0.14, 44.61], [-2.93, 1.35, 42.42], [-0.32, 1.37, 42.42], [-2.93, 5.02, 40.23], [-3.77, 0.14, 40.23], [-2.93, 1.35, 38.04], [-0.32, 1.37, 38.04], [-2.93, 4.97, 35.82], [-3.82, 0.08, 35.96], [-2.99, 1.44, 33.94], [-0.43, 1.11, 33.58], [-3.65, 2.77, 30.67], [-4.08, 0.36, 31.64], [-9.55, 2.95, 52.86], [-7.08, 2.78, 53.66], [-6.39, 3.77, 51.28], [-7.22, 6.27, 51.13], [-6.36, 0.13, 48.97], [-7.19, 2.61, 49.01], [-6.38, 3.8, 46.8], [-3.77, 3.82, 46.8], [-6.38, 0.12, 44.61], [-7.21, 2.59, 44.61], [-6.38, 3.8, 42.42], [-3.77, 3.82, 42.42], [-6.38, 0.12, 40.23], [-7.21, 2.59, 40.23], [-6.38, 3.8, 38.04], [-3.77, 3.82, 38.04], [-6.41, 0.25, 35.94], [-7.19, 2.73, 35.79], [-6.08, 4.1, 33.78], [-3.51, 3.98, 33.44], [-6.66, 0.56, 31.74], [-7.42, 3.04, 31.8], [-2.66, 5.4, 52.86], [-0.19, 5.23, 53.66], [-9.84, 6.23, 51.28], [-0.32, 1.36, 51.13], [-9.81, 2.58, 48.97], [-0.3, 5.07, 49.01], [-9.82, 6.25, 46.8], [-7.21, 6.27, 46.8], [-9.82, 2.57, 44.61], [-0.32, 5.05, 44.61], [-9.82, 6.25, 42.42], [-7.21, 6.27, 42.42], [-9.82, 2.57, 40.23], [-0.32, 5.05, 40.23], [-9.82, 6.25, 38.04], [-7.21, 6.27, 38.04], [-9.82, 2.49, 35.76], [-0.34, 4.96, 35.89], [-9.84, 6.05, 33.67], [-7.27, 6.42, 33.8], [-0.69, 1.68, 31.01], [-9.94, 4.29, 31.64]], "largest_force_eV_per_A": 0.045}, "notes_on_the_results": {"warnings": ["Alone, the slab of CaPtO₃ has states deep in its gap, as a face that isn't fully reconstructed does. Its bare levels, the dipole and the work may therefore be far from a real surface's, and so may the line-up where the crystals hardly bond.", "The joined cell has rearranged, moving an atom of Ga in GaSb by 2.5 Å, and another search could end elsewhere."]}, "run_times": ["structure search with the learned potential PET-MAD and D3 (226 atoms): 536 s on 16 vCPUs (AMD EPYC).", "r²SCAN+rVV10 potentials and edges of a bulk crystal in our DFT code, 2 runs (2 to 10 atoms): 4 to 5 s each on 16 vCPUs (AMD EPYC).", "HSE06 band edges of a bulk crystal in our DFT code, 2 runs (2 to 10 atoms): 6 to 8 s each on 16 vCPUs (AMD EPYC).", "r²SCAN+rVV10 relaxation of a slab in our DFT code, 5 runs (66 to 226 atoms): 71 to 1,574 s each on 16 vCPUs (AMD EPYC).", "r²SCAN+rVV10 single point of a slab in our DFT code, 5 runs (66 to 226 atoms): 93 to 742 s each on 16 vCPUs (AMD EPYC)."]}